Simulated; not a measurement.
{"series": "Pairs of C on a site of O with a defect on a site of Hf in polar Hf0.5Zr0.5O2 with its cations ordered, at the charge +1", "what_changes": "the partner", "about": "These values are gathered from the members' own records, and the series may have further members that aren't given here. A pair of members is compared in the methods that have both. The methods disagree on it if two put it in opposite orders, each by more than any stated margin, and it's otherwise too close to tell if one is within that margin. Signs are counted likewise. A percentage is null where the mean size is within the margin. Agreement between methods doesn't show that they're right.", "quantities": [{"quantity": "the relaxation volume with the Fermi level tied to the conduction band's edge, in Å³", "methods_and_checks": ["Plane-wave PAW DFT, from supercells' stresses, with each method on its own lattice. Against measurements, and as a share of their mean size, HSE06 missed the volumes of 12 dopants in Si, Ge, GaAs and diamond by 20% on average, the pressure shifts of 16 levels in Si, Ge, GaAs and InP by 19%, and the traceless dipoles of 6 defects in Si and diamond by 26%, with every clear sign right. Most of those levels' shifts are largely the band's own. No other host was checked, and so no oxide or nitride."], "members": [{"member": "Ga on a site of Hf", "HSE06": 5.4, "DD-r²SCAN": 5.3, "r²SCAN": 5.6}, {"member": "La on a site of Hf", "HSE06": 18.9, "DD-r²SCAN": 18.7, "r²SCAN": 19.0}, {"member": "Sc on a site of Hf", "HSE06": 5.1, "DD-r²SCAN": 5.5, "r²SCAN": 5.7}, {"member": "Si on a site of Hf", "HSE06": 5.8, "DD-r²SCAN": 6.1, "r²SCAN": 6.3}, {"member": "Y on a site of Hf", "HSE06": 12.9, "DD-r²SCAN": 13.2, "r²SCAN": 13.5}], "agreement": {"margin": 0.7, "all methods": {"on_each_member's_sign": {"agree": 5, "disagree": 0}, "on_each_pair's_order": {"agree": 7, "disagree": 0, "too_close_to_tell": 3}}, "DD-r²SCAN against HSE06": {"on_each_member's_sign": {"agree": 5, "disagree": 0}, "on_each_pair's_order": {"agree": 7, "disagree": 0, "too_close_to_tell": 3}, "mean_difference": 0.14, "mean_absolute_difference_as_percent_of_the_mean_size": 2.7, "mean_absolute_difference_in_changes_between_members_as_percent_of_their_mean_size": 4.6}, "r²SCAN against HSE06": {"on_each_member's_sign": {"agree": 5, "disagree": 0}, "on_each_pair's_order": {"agree": 7, "disagree": 0, "too_close_to_tell": 3}, "mean_difference": 0.4, "mean_absolute_difference_as_percent_of_the_mean_size": 4.2, "mean_absolute_difference_in_changes_between_members_as_percent_of_their_mean_size": 4.0}}}]}